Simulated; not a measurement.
{"series": "Adsorption of EtOH on hydroxylated Al₂O₃, beyond DFT", "what_changes": "its form and face", "about": "These values are gathered from the members' own records, and the series may have further members that aren't given here. A pair of members is compared in the methods that have both. The methods disagree on it if two put it in opposite orders, each by more than any stated margin, and it's otherwise too close to tell if one is within that margin. Signs are counted likewise. A percentage is null where the mean size is within the margin. Agreement between methods doesn't show that they're right.", "quantities": [{"quantity": "adsorption energy, in eV", "methods_and_checks": ["Plane-wave PAW DFT, with one adsorbate in a periodic slab's cell. A learned potential proposed the poses, r²SCAN+rVV10 relaxed the best, and the other functionals took its lowest structure, which they relaxed again on metals and left as it was elsewhere, so another form may be lower in them. Each value is for the lowest structure found in which the adsorbate stays whole, counted from the clean slab and the free adsorbate, and is negative for binding. A member that reacted in every start, or in effect in its lowest structure, is missing. Reactions weren't searched for and no barrier was calculated, so a member with no remark on a lower product may be only metastable too. Members can also differ in their cell, as each one's coverage shows, and unlike surfaces in their slab's thickness and in how fully they're ended. The methods beyond DFT are single points on r²SCAN+rVV10's structures. The RPA takes the whole slab and PBEsol's orbitals, and rSE adds renormalised single excitations. A CCSD(T)-corrected value is RPA+rSE's on the slab, or failing that r²SCAN+rVV10's, plus CCSD(T)'s difference from it on a capped cluster."], "members": [{"member": "hydroxylated α-Al₂O₃(0001), with 15.3 bridging OH per nm²", "note": "0.7 per nm²; hydrogen-bonded; in r²SCAN+rVV10 its class is unchecked against measurements; in RPA+rSE its class is unchecked against measurements", "RPA+rSE": -0.72, "RPA": -0.57, "r²SCAN+rVV10": -0.78, "rev-vdW-DF2": -0.73, "RPBE-D3": -0.72, "HSE06-D3": -0.78, "ωB97M-V": -0.74}, {"member": "amorphous Al₂O₃ with 7.2 OH per nm²", "note": "0.9 per nm²; O bonded to the surface's Al at 1.97 Å; counted from a metastable form of the clean slab; in r²SCAN+rVV10 its class is unchecked against measurements; in RPA+rSE its class is unchecked against measurements", "RPA+rSE": -1.13, "RPA": -0.97, "r²SCAN+rVV10": -1.16, "rev-vdW-DF2": -1.03, "RPBE-D3": -0.97, "HSE06-D3": -1.08, "ωB97M-V": -1.18}], "agreement": {"margin": 0.05, "all methods": {"on_each_member's_sign": {"agree": 2, "disagree": 0}, "on_each_pair's_order": {"agree": 1, "disagree": 0}}, "RPA against RPA+rSE": {"on_each_member's_sign": {"agree": 2, "disagree": 0}, "on_each_pair's_order": {"agree": 1, "disagree": 0}, "mean_difference": 0.155, "mean_absolute_difference_as_percent_of_the_mean_size": 16.8, "mean_absolute_difference_in_changes_between_members_as_percent_of_their_mean_size": 2.4}, "r²SCAN+rVV10 against RPA+rSE": {"on_each_member's_sign": {"agree": 2, "disagree": 0}, "on_each_pair's_order": {"agree": 1, "disagree": 0}, "mean_difference": -0.045, "mean_absolute_difference_as_percent_of_the_mean_size": 4.9, "mean_absolute_difference_in_changes_between_members_as_percent_of_their_mean_size": 7.3}, "rev-vdW-DF2 against RPA+rSE": {"on_each_member's_sign": {"agree": 2, "disagree": 0}, "on_each_pair's_order": {"agree": 1, "disagree": 0}, "mean_difference": 0.045, "mean_absolute_difference_as_percent_of_the_mean_size": 5.9, "mean_absolute_difference_in_changes_between_members_as_percent_of_their_mean_size": 26.8}, "RPBE-D3 against RPA+rSE": {"on_each_member's_sign": {"agree": 2, "disagree": 0}, "on_each_pair's_order": {"agree": 1, "disagree": 0}, "mean_difference": 0.08, "mean_absolute_difference_as_percent_of_the_mean_size": 8.6, "mean_absolute_difference_in_changes_between_members_as_percent_of_their_mean_size": 39.0}, "HSE06-D3 against RPA+rSE": {"on_each_member's_sign": {"agree": 2, "disagree": 0}, "on_each_pair's_order": {"agree": 1, "disagree": 0}, "mean_difference": -0.005, "mean_absolute_difference_as_percent_of_the_mean_size": 5.9, "mean_absolute_difference_in_changes_between_members_as_percent_of_their_mean_size": 26.8}, "ωB97M-V against RPA+rSE": {"on_each_member's_sign": {"agree": 2, "disagree": 0}, "on_each_pair's_order": {"agree": 1, "disagree": 0}, "mean_difference": -0.035, "mean_absolute_difference_as_percent_of_the_mean_size": 3.8, "mean_absolute_difference_in_changes_between_members_as_percent_of_their_mean_size": 7.3}}}]}